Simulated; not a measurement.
{"material": "P6₃/mmc Pm(0001) on P-3m1 ZrS₂(0001)", "family": "metals on semiconductors and insulators", "design": {"substrate": "ZrS2", "film": "Pm", "fit": 1}, "method": "One abrupt interface between two stoichiometric slabs in vacuum, at 0 K, with the film strained to the substrate. Indices are on the axes of each space group's standard setting. Each crystal was relaxed beforehand in r²SCAN+rVV10 in VASP. The learned potential PET-MAD ranked its faces and endings, and with D3 chose the arrangement, and but for magnetic metals and some other magnets set the film's thinning and inner displacements and each slab's far face, which DFT holds as they are. r²SCAN+rVV10 in our DFT code (PAW, 480 eV, dipole correction) relaxed up to 6 Å on each side of the interface, and the same atoms of each slab alone, for up to three pairs of endings. The values are those of the pair with the highest work of separation less the cost of its two cuts, which is the potential's less what the bare slabs gain in DFT. Band edges are those of the unstrained bulk crystals in HSE06, plus any spin–orbit shift from r²SCAN in VASP, lined up by the atoms' potentials in each slab's middle, and followed to the interface along any field there.", "check_against_measurements": {"summary": "The barriers were compared with published measurements on 249 pairs, whatever face was measured and with a pair's two barriers related by its measured gap, and were 0.45 eV off for electrons and 0.53 for holes (root mean square), with the largest misses on wide gaps. Their differences between two substrates under one metal beat predicting none, though for electrons only narrowly without the gaps of over 5 eV, but those between two metals on one substrate didn't: they were 0.44 eV off against 0.38, though 70% of those measured at 0.2 eV or more had the right sign. The works were compared with those of 62 pairs, mostly from liquid drops on ceramics or glass and then raised by 28% (the median by which the solid metals' calculated surface energies exceed their liquids' measured surface tensions), and were 0.76 J/m² too high on average, most of all on nitrides, SiC and diamond, and their differences were worse than predicting none (1.04 against 0.54 J/m²). The dipole is unchecked. Where two metals' barriers were calculated to differ by 0.65 eV or more, the measured difference was typically a third of that, so a ranking of metals is the calculation's, and may not hold in real contacts. The 25 electron barriers that were calculated at 0.6 eV or less, with 1.5 eV or more for holes, were 0.5 eV too low on average. About a fifth of the library was added after this comparison: most of its magnets, ordered alloys and semimetals, every crystal of over 24 atoms, and those with Pr, Nd or a noble gas. Eleven electron barriers with those metals, seven of them Cr's, were then 0.77 eV off, or 0.43 without Cr on BN, which was 2.2 eV too low. Three more were stopped unfinished.", "properties": {"electron barrier": {"bar": "missed, with an error in a change of substrate of 0.63 eV, against a bar of 0.40 and 1.31 for predicting no change", "least_change_taken_as_resolved": "0.65 eV"}, "hole barrier": {"bar": "missed, with an error in a change of substrate of 0.80 eV, against a bar of 0.40 and 1.71 for predicting no change", "least_change_taken_as_resolved": "0.8 eV"}}, "failed": {"a barrier's change between two metals on one substrate": "an error of 0.44 eV, against a bar of 0.40 and 0.38 for predicting no change", "work of separation": "an error in a change of 1.04 J/m², against a bar of 0.45 and 0.54 for predicting no change"}}, "known_limit": "Against measurements of liquid metals on crystals with a gap, this method's works of separation did worse than predicting no change. They are those of ideal, clean faces, and can be many times the measured ones, above all on diamond, SiC and nitrides.", "warnings": ["The 4f electrons of Pm are held in the core, as for a trivalent atom, by pslibrary's PAW files with an added f projector that was set by agreement with VASP.", "Nothing tests whether the two crystals would react, or whether this interface could be grown. Other faces, endings or oxygen contents can give very different values."], "caution": "Some of these results are doubtful; see the notes after them.", "substrate": {"formula": "ZrS2", "space_group": "P-3m1", "lattice_lengths_A": [3.678, 3.678, 5.856], "face": "(0001)", "cells_in_the_ending": 1, "outer_planes_before_relaxing": "S, Zr at 1.4 Å, S at 2.9 Å", "hse06_gap_eV": 1.67, "r2scan_rvv10_gap_without_spin_orbit_coupling_eV": 1.17, "spin_orbit_coupling_included": true, "bare_ionisation_energy_eV": 6.84, "bare_electron_affinity_eV": 5.17}, "film": {"formula": "Pm", "space_group": "P6_3/mmc", "lattice_lengths_A": [3.66, 3.66, 11.747], "face": "(0001)", "cells_in_the_ending": 1, "outer_planes_before_relaxing": "Pm, Pm at 2.9 Å", "note": "The lattice lengths are the unstrained crystal's, and the bare levels the strained film's.", "bare_work_function_eV": 3.35}, "fit": "1 cell of Pm(0001) on 1 of ZrS₂(0001), with [2-1-10] along [11-20], in 11.7 Å² and 16 atoms; the film is strained by +0.5% and +0.5% in the plane and −0.5% along its normal", "values": {"electron_barrier_eV": 0.23, "hole_barrier_eV": 1.44, "work_of_separation_J_per_m2": 2.76, "shortest_distance_across_A": 2.77, "interface_dipole_eV": -2.05}, "standard_errors": {"electron_barrier_eV": 0.2, "hole_barrier_eV": 0.2, "interface_dipole_eV": 0.2}, "definitions": {"electron_barrier_eV": "The substrate's conduction edge less the Fermi level.", "hole_barrier_eV": "The Fermi level less the substrate's valence edge.", "work_of_separation_J_per_m2": "The energy to part the interface into two relaxed slabs, with the film still strained.", "shortest_distance_across_A": "The shortest distance between an atom of the substrate and one of the film.", "interface_dipole_eV": "How far joining raises the film's levels against the substrate's, from where a common vacuum level puts them.", "standard_errors": "Rough allowances for tied endings, a field in a slab, charge in r²SCAN's bands or a semimetal's gap on the k-mesh. They aren't statistical, and leave out the method's own error."}, "search": ["the learned potential PET-MAD, with D3's dispersion, relaxed 32 placings, and has a work of separation of 2.56 J/m² for this one", "ZrS₂ ends, before relaxing and in one cell of its face, in S, Zr at 1.4 Å, S at 2.9 Å", "Pm ends, before relaxing and in one cell of its face, in Pm, Pm at 2.9 Å", "the potential has no spin, and was given La in place of Pm"], "other_endings": [], "bonding": "shortest distance across 2.77 Å (Pm–S, the film's atom first); contacts within 1.17 times their covalent radii and 0.7 Å of both atoms' shortest: Pm–S 25.6 per nm² at 2.77 Å", "structure": {"cell_A": [[3.678, 0.0, 0.0], [-1.839, 3.185, 0.0], [0.0, 0.0, 44.8]], "symbols": "S Zr S S Zr S S Zr S S Zr S Pm Pm Pm Pm", "substrate_atoms": 12, "positions_from_the_learned_potential_A": [[1.84, 1.05, 6.9], [1.84, 3.17, 8.34], [-0.0, 2.12, 9.77], [1.84, 1.06, 12.69], [0.0, 0.0, 14.13], [0.0, 2.12, 15.57], [1.84, 1.06, 18.55], [0.0, 0.0, 19.99], [0.0, 2.12, 21.43], [1.86, 1.06, 24.32], [0.02, 0.0, 25.74], [0.02, 2.12, 27.27], [1.19, 1.65, 37.9], [-0.65, 2.71, 35.07], [0.23, 0.93, 32.14], [1.87, 1.07, 29.23]], "relaxed_positions_A": [[1.84, 1.05, 6.9], [1.84, 3.17, 8.34], [-0.0, 2.12, 9.77], [1.84, 1.06, 12.69], [0.0, 0.0, 14.13], [0.0, 2.12, 15.57], [1.84, 1.06, 18.55], [0.0, 0.0, 19.99], [0.0, 2.12, 21.43], [1.83, 1.07, 24.4], [-0.02, 0.01, 25.82], [-0.01, 2.13, 27.33], [1.66, 1.7, 38.05], [-0.18, 2.76, 35.21], [-0.19, 0.81, 32.26], [1.83, 1.07, 29.11]], "largest_force_eV_per_A": 0.065}, "notes_on_the_results": {"warnings": ["The Fermi level has reached r²SCAN's own conduction band, whose carriers hold it back, so the barriers are less sure. The edges are read just behind the relaxed atoms.", "The joined cell has rearranged, moving an atom of Pm in Pm by 1.5 Å, and another search could end elsewhere."]}, "run_times": ["structure search with the learned potential PET-MAD and D3 (16 atoms): 73 s on 16 vCPUs (AMD EPYC).", "r²SCAN+rVV10 potentials and edges of a bulk crystal in our DFT code (3 atoms): 11 s on 16 vCPUs (Intel Xeon).", "HSE06 band edges of a bulk crystal in our DFT code (3 atoms): 8 s on 16 vCPUs (AMD EPYC).", "r²SCAN+rVV10 relaxation of a slab in our DFT code, 2 runs (12 to 16 atoms): 14 to 136 s each on 16 vCPUs (AMD EPYC, Intel Xeon).", "r²SCAN+rVV10 single point of a slab in our DFT code, 2 runs (12 to 16 atoms): 10 to 23 s each on 16 vCPUs (AMD EPYC).", "r²SCAN+rVV10 relaxation of a slab in our DFT code (4 atoms): 64 s on 16 vCPUs (Intel Xeon).", "r²SCAN+rVV10 single point of a slab in our DFT code (4 atoms): 12 s on 16 vCPUs (AMD EPYC)."]}